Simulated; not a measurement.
{"property": "how strain changes a point defect's energies", "host": "orthorhombic Si2N2O", "formula": "Si2N2O", "defect": "an interstitial H paired with an interstitial H", "symbol": "H_i–H_i", "method": "Plane-wave PAW DFT, in a supercell of 160 sites with one k-point away from Γ, Gaussian smearing of 0.01 eV and no symmetry, at 0 K and without vibrations, dispersion or spin–orbit coupling. Each charge starts from its own lowest site, structure and spin, which a search of many sites, rebonded shapes and random moves had found in r²SCAN and HSE06, without strain and with an older build. HSE06 relaxed the atoms to 0.005 eV/Å without strain, and to 0.01 at each strain of the series. DD-r²SCAN and r²SCAN each moved the atoms again, without strain. Each method has its own lattice and elastic constants, and its cutoff's middle is 510 eV in HSE06, 570 eV in DD-r²SCAN and 570 eV in r²SCAN. DD-r²SCAN is a dielectric-dependent global hybrid on r²SCAN, whose 31.1% of exact exchange is the inverse of r²SCAN's optical permittivity. Each relaxed cell was searched for lower electronic states. A strained one starts from the unstrained structure and magnetic order, so another form may come lower under strain. Dipoles come from the stress less the perfect supercell's, averaged over the defect's own symmetry. Charged formation energies have Kumagai and Oba's correction, with r²SCAN's static permittivity and its slope in the strain. Their dipoles take the band edge's own slope, in place of the program's estimated offset.", "known_error": "Against measurements, and as a share of their mean size, HSE06 missed the volumes of 12 dopants in Si, Ge, GaAs and diamond by 20% on average, the pressure shifts of 16 levels in Si, Ge, GaAs and InP by 19%, and the traceless dipoles of 6 defects in Si and diamond by 26%, with every clear sign right. Most of those levels' shifts are largely the band's own. No other host was checked, and so no oxide or nitride.", "definitions": "Strain and stress are positive in tension. The conventional cell's a lies along x and its b in the plane of x and y, and tensors are listed as xx, yy, zz, yz, xz and xy. The elastic dipole is minus the formation energy's slope in the strain, with the atoms' chemical potentials fixed. The relaxation volume is that energy's slope in the pressure, where 1 Å³ is 6.24 meV/GPa. It's the crystal's change of volume at a fixed number of sites. An atom's listed neighbours are only its nearest, and may leave out bonds that are over about a tenth longer. A charged defect's values depend on where its electrons go, and have the Fermi level tied to the valence band's top unless they name the conduction band. Where a strain splits either edge, dipoles and slopes take its mean, while the series takes the highest valence state and the lowest conduction one. Under biaxial strain the crystal is a film on the named plane with a free face, and under uniaxial stress a bar along the named direction with free sides, both by linear elasticity. The values hold only for the printed form and its copies under the host's symmetry. Any form on an unlike site or along an unlike bond wasn't strained, though it can lie close in energy and have slopes of the other sign.", "notes": ["At the charge +2: In the search this pair lay above its separated parts at every Fermi level, so it isn't bound, and would last only while they can't move.", "By the search it can also take the charge -2, at which it wasn't strained."], "host_crystal": {"space_group": "Cmc2_1", "a_b_c_Å": {"HSE06": [8.887, 5.506, 4.857], "DD-r²SCAN": [8.832, 5.474, 4.829], "r²SCAN": [8.885, 5.501, 4.856]}, "volume_per_atom_Å3": {"HSE06": 11.88, "DD-r²SCAN": 11.67, "r²SCAN": 11.87}, "bulk_modulus_GPa": {"HSE06": 143, "DD-r²SCAN": 147, "r²SCAN": 134}, "elastic_constants_in_HSE06_GPa": {"C11": 337, "C12": 91, "C13": 59, "C22": 260, "C23": 39, "C33": 337, "C44": 143, "C55": 64, "C66": 80}, "band_gap_eV": {"HSE06": 6.59, "DD-r²SCAN": 8.2, "r²SCAN": 5.63}, "gap_under_pressure_meV_per_GPa": {"HSE06": 57.8, "DD-r²SCAN": 63.2, "r²SCAN": 66.4}, "dipole_to_add_per_unit_charge_for_the_conduction_band_in_HSE06_eV": [11.1, 5.8, 9.1, 0.0, 0.0, 0.0]}, "states": [{"charge": 2, "net_spin_μB": 0, "structure_in_HSE06": {"point_group_within_0.1_Å": "m", "in_words": "One H lies between the sites, with 1 N at 1.02 Å. A second has the same distances.", "nearest_atoms_Å": ["H -0.96 0.00 0.00", "H 0.98 0.00 0.00", "N -1.82 0.47 -0.30", "N 1.84 0.46 -0.30"]}, "Bader_charges_and_volumes_in_HSE06": "H +0.40 e and 3.3 Å³; H +0.40 e and 3.3 Å³; the perfect host's N -2.39 e and 17.4 Å³; the perfect host's O -1.69 e and 17.7 Å³; the perfect host's Si +3.24 e and 3.0 Å³", "elastic_dipole_eV": {"HSE06": [-5.0, -3.7, -4.3, -0.8, 0.0, 0.0], "DD-r²SCAN": [-6.1, -4.6, -4.9, -0.8, 0.0, 0.0], "r²SCAN": [-5.8, -5.2, -4.9, -0.8, 0.0, 0.0]}, "relaxation_volume_Å3": {"HSE06": -4.7, "DD-r²SCAN": -5.5, "r²SCAN": -6.3}, "relaxation_volume_with_the_Fermi_level_at_the_conduction_band_Å3": {"HSE06": 13.8, "DD-r²SCAN": 14.7, "r²SCAN": 15.0}, "slopes_of_the_formation_energy": {"meV_per_%_of_biaxial_strain": {"(0 0 1)": {"HSE06": 74, "DD-r²SCAN": 94, "r²SCAN": 98}}, "meV_per_%_of_strain_under_uniaxial_stress": {"[1 0 0]": {"HSE06": 32, "DD-r²SCAN": 40, "r²SCAN": 36}}}}, {"charge": 0, "net_spin_μB": 0, "structure_in_HSE06": {"point_group_within_0.1_Å": "m", "in_words": "One H lies between the sites, with 1 H at 0.73 Å, 1 O at 2.11 Å and 1 O at 2.46 Å. One H lies between the sites, with 1 H at 0.73 Å, 1 O at 2.35 Å, 2 N at 2.55 Å, 1 O at 2.55 Å and 1 O at 2.77 Å.", "nearest_atoms_Å": ["H 0.00 -0.02 -0.37", "H 0.00 -0.02 0.37", "O 0.00 -1.06 2.20", "O 0.00 2.33 -0.35", "N 2.00 -1.52 -0.85", "N -2.00 -1.52 -0.85", "O 0.00 -1.04 -2.70"]}, "Bader_charges_and_volumes_in_HSE06": "H +0.00 e and 5.4 Å³; H -0.01 e and 5.3 Å³", "elastic_dipole_eV": {"HSE06": [3.4, 5.9, 4.2, -0.7, 0.0, 0.0], "DD-r²SCAN": [3.8, 6.5, 4.5, -0.8, 0.0, 0.0], "r²SCAN": [3.9, 6.5, 4.4, -0.8, 0.0, 0.0]}, "relaxation_volume_Å3": {"HSE06": 5.2, "DD-r²SCAN": 5.6, "r²SCAN": 6.2}, "slopes_of_the_formation_energy": {"meV_per_%_of_biaxial_strain": {"(0 0 1)": {"HSE06": -81, "DD-r²SCAN": -90, "r²SCAN": -94}}, "meV_per_%_of_strain_under_uniaxial_stress": {"[1 0 0]": {"HSE06": -9, "DD-r²SCAN": -11, "r²SCAN": -14}}}}], "levels": [{"transition": "(+2/0)", "above_the_valence_band_eV": {"HSE06": 1.74, "DD-r²SCAN": 2.56, "r²SCAN": 1.03}, "growth_of_its_distance_from_the_valence_band_meV_per_GPa": {"HSE06": 31, "DD-r²SCAN": 35, "r²SCAN": 39}, "growth_of_its_distance_from_the_conduction_band_meV_per_GPa": {"HSE06": 27, "DD-r²SCAN": 28, "r²SCAN": 27}}], "agreement_of_the_methods": "Each of the defect's volumes and slopes has 3 methods. Of the 9 that aren't close to zero, they agree on every sign, and their range is a median 20% of the largest size. They agree on the order of the charges' volumes.", "series_in_HSE06": {"hydrostatic_pressure": {"volume_change_%": [-1.5, 0.0, 1.5], "pressure_GPa": [2.08, 0.0, -2.21], "band_gap_eV": [6.716, 6.587, 6.467], "charge_+2": {"change_in_formation_energy_meV": [-77, 0, 46], "the_same_at_the_conduction_band_meV": [181, 0, -194], "mean_distance_from_H_to_its_1_nearest_N_Å": [1.024, 1.024, 1.024]}, "charge_0": {"change_in_formation_energy_meV": [76, 0, -64], "mean_distance_from_H_to_its_1_nearest_H_Å": [0.734, 0.735, 0.735]}, "(+2/0)_above_the_valence_band_eV": [1.819, 1.743, 1.687]}, "biaxial_strain_on_(0 0 1)": {"strain_%": [-2.0, -1.0, 0.0, 1.0, 2.0], "stress_GPa": [-6.86, -3.59, 0.0, 3.87, 7.85], "volume_change_per_unit_strain": 1.71, "band_gap_eV": [6.892, 6.735, 6.587, 6.447, 6.306], "rise_of_the_valence_top_beyond_its_mean_slope_meV": [-27, -7, 0, -6, -22], "charge_+2": {"change_in_formation_energy_meV": [-266, -104, 0, 42, 32], "the_same_at_the_conduction_band_meV": [343, 191, 0, -239, -531], "mean_distance_from_H_to_its_1_nearest_N_Å": [1.023, 1.023, 1.024, 1.024, 1.025]}, "charge_0": {"change_in_formation_energy_meV": [207, 92, 0, -72, -128], "mean_distance_from_H_to_its_1_nearest_H_Å": [0.733, 0.734, 0.735, 0.736, 0.736]}, "(+2/0)_above_the_valence_band_eV": [1.979, 1.841, 1.743, 1.686, 1.663]}, "uniaxial_stress_along_[1 0 0]": {"strain_%": [-1.0, 0.0, 1.0], "stress_GPa": [-2.97, 0.0, 3.0], "volume_change_per_unit_strain": 0.53, "band_gap_eV": [6.659, 6.587, 6.501], "charge_+2": {"change_in_formation_energy_meV": [-33, 0, 30], "the_same_at_the_conduction_band_meV": [110, 0, -143], "mean_distance_from_H_to_its_1_nearest_N_Å": [1.023, 1.024, 1.024]}, "charge_0": {"change_in_formation_energy_meV": [10, 0, -9], "mean_distance_from_H_to_its_1_nearest_H_Å": [0.735, 0.735, 0.735]}, "(+2/0)_above_the_valence_band_eV": [1.764, 1.743, 1.723]}}, "run_times": ["HSE06 relaxation and search for lower states of the perfect supercell, in the DFT code (160 atoms): 24 s on one H200.", "HSE06 relaxation and search for lower states, in the DFT code, 2 runs (162 atoms): 28 to 37 s each on one H200.", "HSE06 relaxations and searches for lower states under strain of the perfect supercell, in the DFT code, 3 runs (160 atoms): 44 to 80 s each on one H200.", "HSE06 relaxations and searches for lower states under strain, in the DFT code, 2 runs (162 atoms): 152 to 166 s each on one H200.", "DD-r²SCAN relaxation and search for lower states of the perfect supercell, in the DFT code (160 atoms): 47 s on one H200.", "DD-r²SCAN relaxation and search for lower states, in the DFT code, 2 runs (162 atoms): 37 to 38 s each on one H200.", "r²SCAN relaxation and search for lower states of the perfect supercell, in the DFT code (160 atoms): 101 s on 8 vCPUs (AMD EPYC).", "r²SCAN relaxation and search for lower states, in the DFT code, 2 runs (162 atoms): 92 to 111 s each on 8 vCPUs (AMD EPYC)."]}